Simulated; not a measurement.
{"formula": "FrAgPuSe3", "space_group": "Cmcm", "property": "magnetic ordering temperature, exchange couplings and magnons", "method": {"name": "r²SCAN+rVV10 fit to collinear orders' energies, with a classical Monte Carlo", "program": "The DFT code and UppASD 6.0.2", "known_error": "Our tests had too few crystals with such spins to give its error."}, "notes": ["These values belong to the calculated collinear order, which may well not be the real one, and another order would have others.", "The couplings are from the energies of collinear orders, with the relaxed crystal held. 12 runs were made, in cells of up to 24 atoms. The k-meshes have 32 to 81 points.", "The Curie–Weiss temperature is much rougher than an ordering temperature, and can have the wrong sign where couplings compete.", "With the same couplings, quantum spins S would have mean-field and Curie–Weiss temperatures (S + 1)/S times as large as these classical ones.", "The remaining notes are on the crystal's structure and ground state.", "Nearly all the compounds of Fr from which the hull is built are copies of like elements' compounds, so a missing competing phase is likelier than usual.", "A partly filled 5f shell has several states in r²SCAN, and a calculation can end in one that is up to 0.1 eV per atom above the lowest, with another gap and another ranking of the magnetic orders.", "r²SCAN puts the filled 5f levels of plutonium too high and the empty ones too low, so the real gap may be much wider than r²SCAN's.", "r²SCAN+rVV10 can choose the wrong magnetic order, or give one to a crystal that really has none."], "caution": "Some of these results are doubtful; see the notes after them.", "structure": {"cell": {"a": 4.266, "b": 15.86, "c": 10.865}, "sites": [["Fr", "4c", 0, 0.2548, 0.25], ["Ag", "4c", 0, 0.5422, 0.25], ["Pu", "4a", 0, 0, 0], ["Se", "4c", 0, 0.943, 0.25], ["Se", "8f", 0, 0.3831, 0.5383]], "relaxed_in": "r²SCAN+rVV10", "starting_structure": "a guess, made by putting other elements into another crystal's structure, with its cell estimated from like compounds, by learned potentials and a fit to DFT's volumes"}, "values": {"neel_temperature_K": null}, "ground_state": {"method": "r²SCAN+rVV10", "program": "dft", "energy_above_hull_meV_per_atom": 0, "magnetic_order": "antiferromagnetic", "kind_of_order_is_decided_in_this_method": false}, "notes_on_the_results": {"notes": ["Because of the f moments of Pu, none of the figures below is given as a value.", "They are fitted to E = −Σ J e·e over pairs of unit vectors, so a positive J favours parallel spins. There are 4 couplings, out to 8.2 Å, which take in those of longer bonds. Of the couplings, 1 is too small to tell from none, and taken as none. The model lacks a coupling between spins two steps apart along a row of neighbours, at 8.5 Å, which no order in a merely doubled cell can show. The fit misses the energies by 0.27 meV per spin, where those energies span 35 meV per spin. The spins are Pu 4.0 μB, by the orders' net moments. Spin–orbit coupling is left out, and the functional describes the f moments of Pu badly, so what follows may be far from the truth.", "The chief couplings in meV, each with the first atom's number of such neighbours: Pu–Pu +8.6 (2 at 4.27 Å), +9.0 (2 at 5.43 Å), +0.46 (4 at 6.91 Å).", "All of one atom's couplings add up to: Pu +37.1 meV.", "In the model this order is stable against every small turn, so no spiral, canting or other order lies lower. But the coupling that the model lacks, two steps along a row, can turn such an order into a spiral, and usually lowers the ordering temperature. So a spiral isn't ruled out for the crystal.", "In a classical Monte Carlo (UppASD) it orders at 64 K, against 143 K in mean field. In one direction its order has next to no stiffness, since its layers or chains are hardly coupled or since couplings cancel, and a lone layer or chain of such spins never quite orders. So the Monte Carlo's figure is only an estimate: the temperature at which the order spreads across the finite sample that was simulated, or across one of its layers. Whether and where the real crystal orders would depend on its anisotropy and on quantum fluctuations, which are left out. The Curie–Weiss temperature is +143 K for these classical spins.", "Magnons, by UppASD's linear spin-wave theory without anisotropy: their band is 35 meV wide, and a softer mode lies below the long waves, so no speed is given for them.", "The remaining notes are on the crystal's structure and ground state.", "The ground state's moments on plutonium are the spins alone, without the orbital moments that spin–orbit coupling brings. The real moments on plutonium, and their order, may be quite different, or they may vanish.", "The magnetic order is undecided, since the lowest states are too close to rank with confidence.", "The ground state's band edges weren't searched for again with spin–orbit coupling, so its gap with that may be too wide."]}, "run_times": {"this_property": ["r²SCAN+rVV10 single point, 12 runs (spin-polarised): from 51 s (24 atoms, 36 k-points) to 3.9 min (24 atoms, 40 k-points) on 16 vCPUs, summing to 23 min.", "UppASD, classical Heisenberg Monte Carlo temperature scan with the model's ground state and spin waves (4 spins and 16 couplings per cell, supercells of some thousands of spins): 26 s on 16 vCPUs (AMD EPYC).", "Together these used 6.2 vCPU-hours."]}}